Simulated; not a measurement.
{"reaction": "W(CH3)6 + NH2 → W(CH2)(CH3)5 + NH3", "what": "Abstraction in the gas: NH2 takes H from C.", "about": "One reaction of two uncharged molecules in the gas. The first is a precursor for atomic layer or chemical vapour deposition, a fragment of one or the product of its earlier exchanges, and the other a co-reactant, etchant, by-product or radical that it may meet. Such reactions run where doses overlap, and are only analogues of those on a surface. The reaction was listed by rule, so the same pair may react faster in another way, and its molecules may never have been made. Each is taken as a monomer, though some, such as BH3 and many of Al's, dimerise. Formulas show which atoms are joined, and no multiple bonds.", "method": {"program": "PySCF 2.15.1, in Gaussian basis sets with density fitting. Elements beyond Kr have scalar-relativistic core potentials, and lighter ones no relativity.", "search": "The learned potential OrbMol-v2 searched each molecule's shapes, conformers and spins. It sought the path from random guesses with the bonds half made, and by drawing the free molecules together, and followed each saddle down on both sides. Isomers of one complex are taken to interconvert freely.", "structures": "The lowest few forms of each molecule and the lowest path's saddles were relaxed in ωB97X-D3(BJ), in def2-TZVP with def2-SVP on C and H. So were that path's intermediates, and the reactants' complex and the deepest one where the potential binds them by over 34 kJ/mol, in one whole spin. That functional also gave the harmonic vibrations (by finite differences), the dipoles, the Mayer bond orders and the Hirshfeld charges, whose free atoms are spherical, spin-restricted Hartree–Fock ones.", "energies": "Single points on those structures in def2-TZVPD, with no counterpoise correction. ωB97M-V is the main method, and each molecule has the spin that is lowest in it. Open shells are unrestricted, and so is a singlet saddle, pair's complex or molecule with a partly filled d shell, where ωB97X-D3(BJ) finds that lower. Those states were tested for stability only in that functional, from which the others start. The d⁰ molecules of Cr, Ru and Os were tested too, unless a doubt says otherwise, but are taken as open shells only where all four functionals prefer that by 8 kJ/mol or more, since exact exchange favours it. Other singlet molecules are restricted and untested. r²SCAN has no exact exchange, and usually puts barriers too low. Spin–orbit coupling is left out, but for the levels of free O, OH and halogen atoms, which are from separate first-order PBE0 runs in our DFT code.", "thermal_terms": "Ideal gases at 1 bar, of rigid rotors with unscaled harmonic vibrations, each in one conformer. The entropy of modes under about 100 cm⁻¹ is damped by Grimme's formula. All the methods share these terms.", "rates": "Transition-state theory from the free reactants over each saddle, with Eckart's tunnelling. That is in series with their meeting, as hard spheres 5 Å across, and with the products' parting, by detailed balance with such a meeting (or for a single product, with its falling apart at kT/h). They're forward rates, in the limit of high pressure, with any complex in a steady state. An error of 10 kJ/mol changes one eightfold at 300 °C. The shared entropies' error can be tenfold too, and isn't in the spread."}, "known_errors": ["Against measurements on small molecules, ωB97M-V missed three of our five marks. Its reaction enthalpies are off by 7 kJ/mol on average (8%) in 27 cases with no transition metal, which passed, and by 20 (24%) in 14 with one, which missed. Its 16 rates of abstraction are off threefold on average, which passed. Its 12 other rates are off twentyfold, and their changes between like cases by 106%, which missed. The worst are its only two of transition metals: Ti(NMe2)4 with NH3 is ten million times too slow, for no known reason, and Fe(CO)4 with H2, which changes spin, 20,000 times too fast. Its 20 activation energies are off by 7 kJ/mol (42%), which missed. In that order CCSD(T), which lacks that Ti case, is off by 6%, 16%, elevenfold, eightfold and 21%. Four more cases have no calculated rate. Nearly all the rates are of silanes and germanes, and none is of Mo, W, Ru, Rh or Ir, nor of an exchange between centres, a silylation, an addition to an oxo or a transfer of O.", "In 47 random cases with a rate, most of them small, a separate search from other random starts gave one over ten times higher in 1 (2%), by 300,000 times, and over ten times lower in 2.", "DFT refines only the potential's lowest saddle for a stage, unless that fails. "], "molecules": {"W(CH3)6": {"spin": "singlet", "reacting_bonds": ["C–H 1.10 Å, order 0.94"], "charges_e": ["W +0.64", "C -0.24"], "dipole_D": 1.19, "symmetry_number": 3}, "NH2": {"spin": "doublet", "dipole_D": 1.95, "symmetry_number": 2}, "W(CH2)(CH3)5": {"spin": "doublet", "charges_e": ["W +0.63"], "dipole_D": 0.59, "symmetry_number": 1}, "NH3": {"spin": "singlet", "reacting_bonds": ["N–H 1.01 Å, order 1.00"], "charges_e": ["N -0.33"], "dipole_D": 1.7, "symmetry_number": 3}}, "reaction_enthalpy_at_298_K_kJ_mol": {"ωB97M-V": -41.7, "PW6B95-D3(BJ)": -43.8, "PBE0-D3(BJ)": -43.7, "r²SCAN-D4": -44.1, "range": "2.4 kJ/mol, 6% of their mean size", "signs": "agree"}, "of_which_zero_point_kJ_mol": 2.2, "reaction_entropy_at_298_K_J_mol_K": 22.5, "ωB97M-V_reaction_free_energy_at_1_bar_kJ_mol": {"100 °C": -49.8, "200 °C": -51.6, "300 °C": -53.4, "400 °C": -55.2}, "paths": [{"whole_spin": "doublet", "tries": 224, "path": "The lowest that one search found. A lower one may exist.", "another_search": "Those tries were in two searches, and the other's path is 0.2 powers of ten slower at 300 °C in ωB97M-V.", "stages": [{"saddle_between": "the reactants' complex and the products' complex, by descents on the potential, whose saddle is like this one", "imaginary_mode_cm-1": "1692i", "enthalpy_over_the_free_reactants_at_298_K_kJ_mol": {"ωB97M-V": 17.4, "PW6B95-D3(BJ)": 7.5, "PBE0-D3(BJ)": 1.3, "r²SCAN-D4": -5.5, "range": "22.9 kJ/mol, of values near zero", "signs": "differ"}, "of_which_zero_point_kJ_mol": -1.1, "entropy_at_298_K_J_mol_K": -138.6, "parting": ["C–H 1.28 Å, order 0.59"], "forming": ["N–H 1.34 Å, order 0.47"], "charge_on_the_first_reactants_atoms_e": 0.05, "spin_on_them": 0.45, "structure_Å": "W 0.00 0.00 0.00; C -0.37 -2.08 0.21; H -1.08 -2.51 -0.51; H 0.62 -2.56 0.06; H -0.70 -2.31 1.24; C -0.46 1.58 1.42; H -1.34 2.19 1.20; H 0.41 2.24 1.55; H -0.63 1.05 2.37; C 1.68 -0.04 1.31; H 2.31 0.85 1.14; H 2.27 -0.93 1.04; H 1.45 -0.10 2.39; C 1.20 -0.23 -1.73; H 1.72 0.65 -2.13; H 1.95 -1.00 -1.47; H 0.55 -0.66 -2.52; C -2.15 -0.10 0.14; H -2.76 0.81 0.16; H -2.29 -0.59 -1.03; H -2.57 -0.86 0.82; C -0.65 1.63 -1.28; H -0.81 1.28 -2.32; H 0.21 2.32 -1.28; H -1.54 2.19 -0.96; N -2.61 -1.04 -2.25; H -3.07 -0.20 -2.61; H -3.38 -1.66 -2.00"}], "lowest_complexes_found": [{"what": "the products' complex", "enthalpy_over_the_free_reactants_at_298_K_kJ_mol": {"ωB97M-V": -85.9, "PW6B95-D3(BJ)": -78.9, "PBE0-D3(BJ)": -76.3, "r²SCAN-D4": -76.7, "range": "9.6 kJ/mol, 12% of their mean size", "signs": "agree"}, "entropy_at_298_K_J_mol_K": -147.3, "parting": ["C–H 3.58 Å, order 0.00"], "forming": ["N–H 1.01 Å, order 0.96"], "other_bonds_between_the_two": ["W–N 2.32 Å, order 0.46"], "charge_on_the_first_reactants_atoms_e": -0.12, "spin_on_them": 0.99}, {"what": "the reactants' complex", "enthalpy_over_the_free_reactants_at_298_K_kJ_mol": {"ωB97M-V": -75.7, "PBE0-D3(BJ)": -72.2, "r²SCAN-D4": -79.9, "range": "7.7 kJ/mol, 10% of their mean size", "signs": "agree"}, "entropy_at_298_K_J_mol_K": -164.5, "parting": ["C–H 1.10 Å, order 0.95"], "forming": ["N–H 2.51 Å, order 0.00"], "other_bonds_between_the_two": ["W–N 2.10 Å, order 0.75"], "charge_on_the_first_reactants_atoms_e": -0.11, "spin_on_them": 0.38}]}], "rates": {"°C": [100, 200, 300, 400], "log10_rate_constant_cm3_per_molecule_and_s": {"ωB97M-V": [-15.4, -15.0, -14.7, -14.4], "PW6B95-D3(BJ)": [-14.2, -14.0, -13.8, -13.7], "PBE0-D3(BJ)": [-13.6, -13.5, -13.4, -13.3], "r²SCAN-D4": [-12.9, -12.9, -12.9, -12.9], "range": [2.5, 2.1, 1.8, 1.5]}, "ωB97M-V_log10_chance_per_collision": [-6.1, -5.8, -5.5, -5.3], "ωB97M-V_limited_at_300_°C_by": "a saddle", "ωB97M-V_tunnelling_factor_at_the_highest_saddle": [5.4, 2.9, 2.1, 1.7]}, "doubts": ["Some of these results are doubtful; see the notes after them."], "notes_on_the_results": {"doubts": ["In ωB97X-D3(BJ) W(CH2)(CH3)5 has a doublet form at least 208 kJ/mol lower, in which a new C–C bond has formed, so it may not last.", "A complex didn't converge in PW6B95-D3(BJ)."]}, "run_times": ["search over shapes, conformers and spins, with the learned potential OrbMol-v2 (25 atoms): 59 s on 16 vCPUs (Intel Xeon).", "ωB97X-D3(BJ) relaxations and vibrations, and single points in four functionals, in PySCF, 2 runs (24 to 25 atoms): 1,721 to 3,377 s each on 8 vCPUs (AMD EPYC, Intel Xeon).", "search over shapes, conformers and spins, with the learned potential OrbMol-v2, 3 runs (3 to 24 atoms): 9 to 138 s each on 4 vCPUs (AMD EPYC).", "ωB97X-D3(BJ) relaxations and vibrations, and single points in four functionals, in PySCF, 2 runs (3 to 4 atoms): 12 to 16 s each on 4 vCPUs (AMD EPYC).", "search for a reaction's path, with the learned potential OrbMol-v2, 2 runs (28 atoms): 533 to 1,701 s each on 16 vCPUs (AMD EPYC, Intel Xeon).", "ωB97X-D3(BJ) saddle search and vibrations, and single points in four functionals, in PySCF, 2 runs (28 atoms): 2,930 to 3,672 s each on 8 vCPUs (AMD EPYC).", "ωB97X-D3(BJ) relaxation of a complex, its vibrations, and single points in four functionals, in PySCF, 3 runs (28 atoms): 3,178 to 7,681 s each on 8 vCPUs (AMD EPYC, Intel Xeon)."]}